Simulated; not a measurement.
{"subject": "Segregation of Cl to the (11-21)[1-100] symmetric tilt boundary of Ru (hcp)", "series": ["Guests at the (11-21)[1-100] symmetric tilt boundary of Ru (hcp), in which the guest changes", "Cl at the grain boundaries of Ru (hcp), in which the boundary changes", "Cl at the (11-21)[1-100] symmetric tilt boundary of hcp metals, in which the host changes"], "method": "Plane-wave PAW r²SCAN, at a cutoff of 450 eV, with no spin–orbit coupling, zero-point energy or entropy. The periodic cell has 160 sites and one guest for every 0.84 nm² of the boundary, 9.4 Å from its images. Its size is fixed, and its second boundary, whose atoms are held, is 12.9 Å away. The learned potential PET-MAD proposed forms at the boundary from 58 starts. r²SCAN relaxed 8 of those forms, mostly the likeliest to be lowest. The perfect crystal, in a cell of 96 sites, was searched likewise. The starts had the guest both on sites and in holes, and an atom that it replaces goes to the perfect crystal. A guest beside a vacancy wasn't tried, and a large one may lie lower there. Relaxations ran to 0.015 eV/Å, looser than the program's default, on 5 k-points with a Gaussian smearing of 0.25 eV. Each energy is a single point on 29 k-points, at a smearing of 0.15 eV, with a search for lower electronic states, extrapolated to no smearing. In those the program solves a few k-points and interpolates to the rest, which isn't its default, and the search's trials take a coarser mesh. The other cells' meshes are about as dense. The other methods are such single points on r²SCAN's lowest structures, scaled to their own volume of Ru: PBEsol (390 eV, lengths × 0.9954) and RPBE (390 eV, lengths × 1.0116). Neighbours are an element's atoms up to 1.25 times as far as its nearest. A segregation energy is a form's energy less that of the guest's lowest form in the perfect crystal, so a negative one means that the boundary binds it. Whether the guest would dissolve or precipitate isn't tested.", "known_errors": "In our tests on 14 cases in metals, twice the area moved the lowest segregation energy by 0.04 eV on average (6% of the mean size, and at most 0.20 eV), and the change in the work of separation by 0.05 eV on average (5% of the mean size, and at most 0.39 eV). Harder searches on other potentials found a form over 0.05 eV lower, in the bulk or at the boundary, in none of 40 random cases, and on the faces in 1 of 40.", "lab_check": "This sort missed its lab check, of segregation energies in metals. Differences between guests' enthalpies in one metal were off by 0.43 eV, or 139% of their measured size. The median of three of our higher-energy boundaries stood for a polycrystal. Ours is the lowest site's energy at 0 K, while a measurement is made hot, and averages over many sites.", "clean_boundary": {"method": "r²SCAN", "crystal": "hcp", "disorientation_deg": 35.21, "energy_J_m2": 0.995, "excess_volume_A": 0.05, "work_of_separation_J_m2": 6.13, "roomiest_hole_radius_A": 1.89, "roomiest_hole_radius_in_the_bulk_A": 1.89, "repeat_in_coincidence_cells": 1, "found_by": "A search of 2,897 trials on interatomic potentials, ranked by the learned PET-MAD, varied the grains' slide, the boundary's number of atoms and its repeat, at the crystal's composition. r²SCAN relaxed the lowest candidates, and this is the lowest of those that ended soundly, or the simplest that ties with it."}, "in_the_perfect_crystal": [{"form": "in place of Ru", "r²SCAN": {"site_without_the_guest": {"neighbours": "12 Ru at a mean 2.67 Å", "Voronoi_volume_A3": 13.5}, "guest_off_that_site_A": 0.53, "guest_to_neighbours_A": {"Ru": [2.31, 2.31, 2.31, 2.82, 2.82, 2.82, 2.82, 2.83, 2.83]}, "guest_Voronoi_volume_A3": 14.2, "largest_move_of_the_host_A": 0.08, "guest_Bader_charge_e": -0.48}}], "at_the_boundary": [{"form": "in place of Ru, 0.7 Å from the plane", "such_places_per_nm2": 9.55, "r²SCAN": {"site_without_the_guest": {"neighbours": "12 Ru at a mean 2.71 Å", "Voronoi_volume_A3": 13.7}, "guest_off_that_site_A": 0.46, "guest_to_neighbours_A": {"Ru": [2.32, 2.36, 2.46, 2.54, 2.57, 2.8, 2.83, 2.85, 2.89]}, "guest_Voronoi_volume_A3": 14.0, "largest_move_of_the_host_A": 0.18, "guest_Bader_charge_e": -0.51, "segregation_energy_eV": -1.13}}, {"form": "in place of Ru, 1.3 Å from the plane (the roomiest site)", "such_places_per_nm2": 9.55, "r²SCAN": {"site_without_the_guest": {"neighbours": "12 Ru at a mean 2.70 Å", "Voronoi_volume_A3": 13.7}, "guest_off_that_site_A": 0.35, "guest_to_neighbours_A": {"Ru": [2.36, 2.43, 2.46, 2.46, 2.62, 2.69, 2.78, 2.85]}, "guest_Voronoi_volume_A3": 13.9, "largest_move_of_the_host_A": 0.26, "guest_Bader_charge_e": -0.52, "segregation_energy_eV": -1.04}}, {"form": "in place of Ru, on the plane", "such_places_per_nm2": 4.77, "r²SCAN": {"site_without_the_guest": {"neighbours": "12 Ru at a mean 2.70 Å", "Voronoi_volume_A3": 13.7}, "guest_off_that_site_A": 0.49, "guest_to_neighbours_A": {"Ru": [2.31, 2.32, 2.46, 2.53, 2.55, 2.84]}, "guest_Voronoi_volume_A3": 13.9, "largest_move_of_the_host_A": 0.18, "guest_Bader_charge_e": -0.51, "segregation_energy_eV": -0.9}}, {"form": "in place of Ru, 1.9 Å from the plane", "such_places_per_nm2": 9.55, "r²SCAN": {"site_without_the_guest": {"neighbours": "12 Ru at a mean 2.68 Å", "Voronoi_volume_A3": 13.6}, "guest_off_that_site_A": 0.45, "guest_to_neighbours_A": {"Ru": [2.34, 2.4, 2.4, 2.43, 2.57, 2.75, 2.88]}, "guest_Voronoi_volume_A3": 13.8, "largest_move_of_the_host_A": 0.37, "guest_Bader_charge_e": -0.51, "segregation_energy_eV": -0.67}}, {"form": "in place of Ru, 2.6 Å from the plane (the tightest site)", "such_places_per_nm2": 9.55, "r²SCAN": {"site_without_the_guest": {"neighbours": "12 Ru at a mean 2.67 Å", "Voronoi_volume_A3": 13.4}, "guest_off_that_site_A": 0.54, "guest_to_neighbours_A": {"Ru": [2.3, 2.31, 2.31, 2.79, 2.83, 2.84, 2.86]}, "guest_Voronoi_volume_A3": 14.2, "largest_move_of_the_host_A": 0.17, "guest_Bader_charge_e": -0.49, "segregation_energy_eV": -0.22}}, {"form": "in place of Ru, 3.2 Å from the plane", "such_places_per_nm2": 9.55, "r²SCAN": {"site_without_the_guest": {"neighbours": "12 Ru at a mean 2.67 Å", "Voronoi_volume_A3": 13.4}, "guest_off_that_site_A": 0.58, "guest_to_neighbours_A": {"Ru": [2.3, 2.3, 2.31, 2.79, 2.84, 2.85, 2.87, 2.87]}, "guest_Voronoi_volume_A3": 14.2, "largest_move_of_the_host_A": 0.27, "guest_Bader_charge_e": -0.49, "segregation_energy_eV": -0.16}}], "lowest_form": {"segregation_energy_eV": {"r²SCAN": -1.13, "PBEsol": -1.13, "RPBE": -1.0}, "agreement": "The methods agree on the sign. In r²SCAN, PBEsol and RPBE the boundary binds the guest. They span 0.13 eV, or 12% of the largest."}, "cohesion": {"method": "The cell is parted at the weakest cut that was found for the clean boundary (others may be as weak) by 13 Å of vacuum, with a dipole correction, and relaxed. The change in the work of separation is the guest's energy on the faces less that in its lowest form at the boundary (Rice and Wang's measure), so a positive one strengthens it and a negative one embrittles it. This is ideal brittle parting, with no plasticity, and it matters only as far as the guest gathers there. r²SCAN relaxed 4 of the potential's forms on the faces.", "lab_check": "This sort passed its lab check, of the sign of a guest's effect on cohesion in metals. Most of those measurements are loose, and the size of the change is unchecked.", "doubts": ["Some of these results are doubtful; see the notes after them."], "with_the_guest_in_its_lowest_form_on_or_just_under_either_face": {"form": "added, 1.7 Å beyond the outermost plane of a face", "r²SCAN": {"guest_to_neighbours_A": {"Ru": [2.36, 2.41]}, "largest_move_of_the_host_A": 0.08, "guest_Bader_charge_e": -0.52, "change_in_work_function_eV": 0.22, "segregation_energy_eV": -6.68}, "change_in_work_of_separation_eV_per_guest": {"r²SCAN": -5.55, "PBEsol": -5.26, "RPBE": -5.42}, "at_this_coverage": {"r²SCAN": {"J_m2": -1.06, "percent_of_the_clean_work": -17.3}}, "agreement": "The methods agree on the sign. In r²SCAN, PBEsol and RPBE it lowers the work of separation of the boundary. They span 0.29 eV, or 5% of the largest."}, "with_the_guest_left_where_that_cut_finds_it": {"form": "1.4 Å beyond the outermost plane of a face, with one Ru site left empty on the other face", "r²SCAN": {"site_without_the_guest": {"neighbours": "6 Ru at a mean 2.59 Å"}, "guest_to_neighbours_A": {"Ru": [2.47, 2.47]}, "largest_move_of_the_host_A": 0.1, "guest_Bader_charge_e": -0.54, "change_in_work_function_eV": 0.18, "segregation_energy_eV": -6.18}, "change_in_work_of_separation_eV_per_guest": {"r²SCAN": -5.05, "PBEsol": -4.7, "RPBE": -4.81}, "at_this_coverage": {"r²SCAN": {"J_m2": -0.97, "percent_of_the_clean_work": -15.8}}, "agreement": "The methods agree on the sign. In r²SCAN, PBEsol and RPBE it lowers the work of this parting, which isn't the easiest. They span 0.35 eV, or 7% of the largest."}, "notes_on_the_results": {"doubts": ["In r²SCAN, on the faces, the cell without the guest is magnetic, which may be an artefact."]}}, "structure": {"about": "The lowest form at the boundary, relaxed in r²SCAN, in Å, from the guest outwards. The boundary is normal to z.", "cell": [[9.367, 0.0, 0.0], [-4.684, 8.943, 0.0], [0.0, 0.0, 25.881]], "atoms": "Cl 0.00 0.00 0.00; Ru 1.31 -1.69 0.90; Ru -0.99 -2.09 -0.45; Ru -0.15 -0.43 -2.42; Ru 2.30 -0.02 -1.08; Ru -2.03 0.45 1.51; Ru -2.56 -0.04 -1.15; Ru 1.39 2.43 -0.42; Ru -0.97 2.06 -1.72; Ru 0.32 0.03 2.88; Ru -1.09 2.83 0.90; Ru 2.66 0.46 1.67; Ru -1.20 -1.98 2.24; Ru 1.41 -2.45 -1.73; Ru 1.14 2.48 2.21; Ru 1.42 1.60 -2.99; Ru -3.38 -1.72 0.85; Ru -3.25 2.40 -0.44; Ru -1.20 2.07 3.48; Ru -0.91 -2.89 -3.02; Ru 3.77 -2.07 -0.44; Ru 0.25 -4.04 1.62; Ru 2.21 -0.83 -3.67; Ru 1.15 -2.41 3.50; Ru -3.29 -2.47 -1.74; Ru -2.47 -0.84 -3.67; Ru -0.10 4.42 -1.05; Ru -0.91 1.21 -4.32; Ru 3.47 -1.98 2.24; Ru -2.01 -0.37 4.13; Ru 2.27 -4.04 0.14; Ru -3.26 1.62 -3.03; Ru -2.42 -4.10 0.15; Ru -4.77 0.40 0.15; Ru -3.53 2.47 2.21; Ru 2.68 -0.37 4.15; Ru -0.13 -1.24 -4.94; Ru 4.55 -0.42 -2.35; Ru -0.13 3.64 -3.66; Ru -4.34 0.02 2.80; Ru 2.21 4.03 -2.36; Ru 1.11 1.66 4.78; Ru -2.47 4.05 -2.36; Ru 3.48 2.07 3.51; Ru 0.33 -0.79 5.41; Ru 1.43 -3.28 -4.31; Ru 3.76 -2.87 -3.01; Ru -2.06 -4.44 2.83; Ru -1.23 -2.82 4.77; Ru 1.43 0.80 -5.59; Ru 0.32 4.10 4.13; Ru 3.77 1.20 -4.31; Ru 2.63 -4.45 2.82; Ru -3.57 1.65 4.77; Ru -5.62 2.04 -1.73; Ru 2.22 3.23 -4.95; Ru -1.23 1.23 6.07; Ru -2.47 3.23 -4.96; Ru -5.75 2.76 0.90; Ru -3.26 0.79 -5.59; Ru 3.45 -2.82 4.78; Ru 4.94 -4.00 1.63; Ru -4.76 4.44 -1.06; Ru -0.91 -3.68 -5.59; Ru 2.22 -1.64 -6.23; Ru -0.12 2.83 -6.23; Ru 4.56 -1.24 -4.96; Ru -2.02 3.67 5.42; Ru -2.46 -1.65 -6.24; Ru -0.90 0.39 -6.87; Ru 1.11 -3.24 6.07; Ru -4.82 3.63 -3.66; Ru 2.67 3.68 5.42; Ru 3.45 1.23 6.08; Ru -2.02 -1.21 6.71; Ru 5.83 -2.40 3.50; Ru -4.36 4.10 4.13; Ru 2.66 -1.21 6.72; Ru 5.02 -0.79 5.42; Ru 0.32 3.26 6.72; Ru 1.11 0.82 7.35; Ru 3.77 -3.68 -5.59; Ru -0.12 -2.05 -7.53; Ru 3.78 0.39 -6.87; Ru 1.44 -4.08 -6.88; Ru 0.32 -1.62 7.99; Ru 6.11 -3.29 -4.31; Ru 2.22 2.42 -7.52; Ru -3.58 0.82 7.35; Ru -2.46 2.42 -7.52; Ru 1.45 -0.02 -8.17; Ru -1.24 -3.65 7.36; Ru -4.81 2.83 -6.23; Ru -4.36 3.26 6.72; Ru -2.03 2.86 7.99; Ru -1.24 0.41 8.63; Ru -3.24 -0.02 -8.18; Ru 2.66 2.86 7.99; Ru 3.45 -3.65 7.35; Ru 5.79 -3.24 6.07; Ru 4.56 -2.05 -7.52; Ru -0.11 2.00 -8.81; Ru 3.44 0.41 8.64; Ru -0.89 4.46 -8.18; Ru 2.23 -2.47 -8.81; Ru -2.45 -2.47 -8.81; Ru -0.92 -0.44 -9.45; Ru 5.00 -1.62 7.99; Ru 0.31 2.44 9.28; Ru 1.10 -4.06 8.63; Ru -2.03 -2.03 9.28; Ru 2.66 -2.03 9.28; Ru 1.09 0.00 9.94; Ru 6.12 -4.08 -6.87; Ru 3.76 -0.44 -9.45; Ru -4.79 2.00 -8.81; Ru 1.42 4.03 -9.45; Ru 2.28 1.62 -10.12; Ru -0.06 -2.86 -10.12; Ru -2.41 1.62 -10.12; Ru -4.37 2.44 9.28; Ru -3.59 0.00 9.94; Ru -3.27 4.03 -9.45; Ru 1.43 -0.84 -10.72; Ru -5.58 4.45 -8.18; Ru 0.30 -2.46 10.57; Ru -2.04 2.01 10.57; Ru -1.25 4.47 9.94; Ru 2.65 2.01 10.57; Ru 5.78 -4.06 8.64; Ru -3.26 -0.84 -10.72; Ru -1.23 -0.43 11.22; Ru -0.91 3.63 -10.72; Ru -0.04 1.19 -11.34; Ru 4.62 -2.86 -10.12; Ru 3.46 -0.43 11.22; Ru 4.99 -2.46 10.57; Ru 1.12 4.04 11.22; Ru 0.26 1.62 11.88; Ru 2.30 -3.29 -11.34; Ru -2.38 -3.29 -11.34; Ru -1.07 -1.15 -12.06; Ru -4.72 1.19 -11.34; Ru -2.08 -2.86 11.88; Ru -5.94 4.47 9.94; Ru -3.57 4.04 11.22; Ru 2.60 -2.86 11.88; Ru 1.11 -0.84 12.48; Ru 1.27 3.33 -12.06; Ru -5.60 3.63 -10.72; Ru 3.61 -1.15 -12.06; Ru -4.42 1.62 11.88; Ru -3.41 3.33 -12.06; Ru -2.11 1.19 -12.78; Ru -3.57 -0.84 12.48; Ru -1.23 3.63 12.48; Ru 2.58 1.19 -12.78; Ru 0.24 -3.29 -12.78; Ru 4.92 -3.29 -12.78; Ru -5.91 3.63 12.48"}, "run_times": ["relaxations with the learned potential PET-MAD, which propose the guest's sites, 3 runs (96 to 160 atoms): 72 to 504 s each on 16 vCPUs (AMD EPYC).", "r²SCAN relaxation, 4 runs (96 to 97 atoms): 79 to 187 s each on 8 vCPUs (AMD EPYC).", "r²SCAN single point, with a search for lower electronic states, in the DFT code, 2 runs (96 atoms): 659 to 835 s each on 8 vCPUs (AMD EPYC).", "PBEsol stresses of the perfect crystal, for its lattice, in the DFT code (2 atoms): 13 s on 16 vCPUs (AMD EPYC).", "PBEsol single point, with a search for lower electronic states, in the DFT code, 2 runs (96 atoms): 377 to 493 s each on 8 vCPUs (AMD EPYC).", "RPBE stresses of the perfect crystal, for its lattice, in the DFT code (2 atoms): 13 s on 16 vCPUs (AMD EPYC).", "RPBE single point, with a search for lower electronic states, in the DFT code, 2 runs (96 atoms): 423 to 478 s each on 8 vCPUs (AMD EPYC).", "r²SCAN relaxation, 15 runs (160 to 161 atoms): 11 to 103 s each on one H200.", "r²SCAN relaxation, 5 runs (160 atoms): 14 to 78 s each on one H100.", "r²SCAN single point, with a search for lower electronic states, in the DFT code, 12 runs (160 to 161 atoms): 55 to 364 s each on one H200.", "r²SCAN single point, with a search for lower electronic states, in the DFT code (160 atoms): 56 s on one H100.", "PBEsol single point, with a search for lower electronic states, in the DFT code, 4 runs (160 to 161 atoms): 27 to 51 s each on one H200.", "PBEsol single point, with a search for lower electronic states, in the DFT code (160 atoms): 29 s on one H100.", "RPBE single point, with a search for lower electronic states, in the DFT code, 5 runs (160 to 161 atoms): 28 to 100 s each on one H200."]}